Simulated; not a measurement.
{"formula": "BaZr4(AsO4)6", "space_group": "R-3", "property": "elastic stiffness", "method": {"name": "r²SCAN, from the stresses under strains of about 1% with the atoms relaxed, at 0 K", "program": "dft", "known_error": "In our tests of r²SCAN on semiconductors and insulators without moments, the bulk modulus was typically 6% from the measured one (167 crystals), and the shear modulus 4%, mostly too high (57)."}, "notes": ["The constants are the independent ones, in Voigt's notation, with x along a and y in the plane of a and b.", "The first three moduli are a polycrystal's, as Hill's means of Reuss's and Voigt's bounds, and they give the sound speeds and the Debye temperature. The hydrostatic bulk modulus is a single crystal's, in the limit of zero pressure. The minimum conductivity is Cahill's estimate of what vibrations alone would carry in the same solid fully disordered, at high temperature, and isn't the crystal's.", "An elastically stable crystal can still have unstable vibrations.", "The remaining notes are on the crystal's structure and ground state.", "The gap in r²SCAN is typically 20 to 30% too narrow, by our tests."], "values": {"bulk_modulus_GPa": 47.5, "shear_modulus_GPa": 36.5, "young_modulus_GPa": 87.1, "poisson_ratio": 0.19, "elastically_stable": true, "elastic_constants_GPa": {"C11": 75.4, "C12": 10.4, "C13": 41.8, "C33": 129, "C44": 51.0, "C14": -10.0, "C15": -2.5}, "density_g_per_cm3": 3.9, "hydrostatic_bulk_modulus_GPa": 42.9, "bulk_modulus_bounds_GPa": [42.9, 52.0], "shear_modulus_bounds_GPa": [33.7, 39.3], "universal_anisotropy_index": 1.1, "bulk_over_shear_modulus": 1.3, "young_moduli_along_x_y_z_GPa": [59.8, 59.8, 88.7], "linear_compressibilities_along_x_y_z_per_TPa": [11.5, 11.5, 0.29], "longitudinal_sound_speed_km_per_s": 4.97, "transverse_sound_speed_km_per_s": 3.06, "mean_sound_speed_km_per_s": 3.38, "debye_temperature_K": 397, "minimum_lattice_thermal_conductivity_W_per_m_K": 0.96}, "structure": {"cell": {"a": 8.923, "c": 24.765}, "sites": [["Ba", "3a", 0, 0, 0], ["Zr", "6c", 0, 0, 0.1481], ["Zr", "6c", 0, 0, 0.3527], ["As", "18f", 0.0036, 0.2845, 0.7484], ["O", "18f", 0.0151, 0.1854, 0.0906], ["O", "18f", 0.0167, 0.8193, 0.1934], ["O", "18f", 0.0736, 0.2184, 0.3978], ["O", "18f", 0.0856, 0.2192, 0.6984]], "relaxed_in": "r²SCAN", "starting_structure": "a guess, made by putting other elements into another crystal's structure, and relaxing or resizing it with learned potentials"}, "ground_state": {"method": "r²SCAN", "program": "dft", "energy_above_hull_meV_per_atom": 0, "magnetic_order": "none"}, "run_times": {"this_property": ["r²SCAN relaxation in a fixed cell for the elastic constants, 5 runs (35 atoms, 50 k-points): from 12 s (3 steps) to 74 s (6 steps) on 16 vCPUs (AMD EPYC), summing to 3.8 min."]}}